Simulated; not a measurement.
{"series": "N₂ molecules in amorphous In–Ga–Zn oxides in which Zn is 2/3 of the cations", "what_changes": "how much of the rest is Ga, in place of In, and the rate of cooling where the members' names differ in it", "about": "These values are gathered from the members' own records, and the series may have further members that aren't given here. A pair of members is compared in the methods that have both. The methods disagree on it if two put it in opposite orders, each by more than any stated margin, and it's otherwise too close to tell if one is within that margin. Signs are counted likewise. A percentage is null where the mean size is within the margin. Agreement between methods doesn't show that they're right.", "quantities": [{"quantity": "the mean over sites of the barrier of the lowest hop found at charge 0 (N₂ moves to another place), in eV", "methods_and_checks": ["Plane-wave PAW DFT in our DFT code, in periodic amorphous cells of about 72 metal atoms that a learned potential quenched and r²SCAN relaxed. r²SCAN found the structures, and the hybrids are single points there. DD-PBE0 has 1/ε∞ of exact exchange, and HISS is a double range-separated hybrid. Each site is an O that was chosen beside its cell's widest void. \"HSE06, relaxed\" is no single point, but has each structure converged again in HSE06. At each charge DFT relaxed starting structures about the site. Where a first round of those gave a form of the wanted sort, with an even number of electrons, a learned potential proposed more. The lowest form of that sort was taken, which needn't be the lowest in the cell. Where hops were searched, it then settled, step by step, into any lower minimum that it reaches with its charge kept, either over less than 0.2 eV or, if that minimum is no hop away, by a way no higher than its lowest hop. The film wasn't annealed about it. Only whole, neutral N₂ was searched. The first starts lay within about 3.5 Å of the chosen O, and were followed wherever they relaxed to. No dispersion correction was added, which would lower a molecule's energy in the film. Its turning and rattling are treated as harmonic vibrations, which is crude in a wide void. A hop moves the defect by over 1.5 Å, or changes which anions are bonded to each other. It keeps its charge all the way, and in r²SCAN has a barrier back of at least 0.15 eV. Ways on which the charge leaves for a band weren't aimed at, and don't count. A hop may only cross the void that it's in, and leaving that can take several times as much, so the lowest doesn't show how mobile it is. It starts beside its cell's widest void, so the barriers to leaving that are probably higher than those between narrower places. A hop's barrier is r²SCAN's highest saddle over the start, with no zero-point energy or correction for images. Where it has several, those within 0.1 eV of that one were tested too, and some lower ones, as where its prefactor is large. Its rate adds the waiting time over any of them that lengthens the wait by a quarter or more in some method. An untested one may still be the slowest. A rate is along that one way, and counts no time in any minimum but the start. A hop's end may fall further. A single hop may be undone, so these aren't the activation energies of diffusion. A hop is a site's lowest of its sort in r²SCAN, even where the defect would sooner ionise. A site has no value where none of that sort was converged, and may have none where its search suggests a lower one, so those that have one needn't be typical. Nor has it one in a method in which the hop is shallow, with a filled level at its start or a counted saddle over the conduction edge or within 0.3 eV of it. Of a site's hops that end with the same sort of bonds among anions, only the lowest counts, and none does where a lower way was left unjoined. Two sites that lead to one form and hop count once. The methods share their sites, so they can agree on a difference that is only the sites' scatter. At 14 sites of seven such defects in two compositions, r²SCAN's search was repeated with about twice the starts and paths. Two, of F and Cl in an O's place, found lower starts and hadn't ended. Of the others' 14 lowest barriers, eight stayed within 0.05 eV, and six fell, by 3 to 23%, so a lower hop is often missed. Converged again in cells four times as large, in r²SCAN at the lower cutoff, 13 barriers moved by 0.06 eV (root mean square; 4% of their mean), and one of them by about 20%. Another, which moves 26 atoms, didn't converge there. At the same structures, 94 r²SCAN barriers, none of them O₂'s, differed in VASP by 0.05 eV (root mean square; 4% of their mean), and the oxide ion's by 9%. Against the RPA at the same structures, 131 barriers of F, Cl, N₂ and the oxide ion differed by 8% in r²SCAN, 4% in HSE06, 5% in DD-PBE0 and 14% in HISS (root mean squares, over their mean of 1.3 eV). These defects' prefactors weren't tested, and nor was the harmonic approximation. We know of no measured barrier or rate that is surely this defect's, so these values are unchecked."], "members": [{"member": "In:Ga:Zn = 1:0:2, cooled at 10 K/ps", "note": "Over 7 of 7 sites, with a standard error of about 0.28.", "r²SCAN": 1.66, "HSE06": 1.69, "DD-PBE0": 1.69, "HISS": 1.77, "HSE06, relaxed": 1.69}, {"member": "In:Ga:Zn = 1:1:4, cooled at 10 K/ps", "note": "Over 5 of 6 sites, with a standard error of about 0.29.", "r²SCAN": 1.78, "HSE06": 1.79, "DD-PBE0": 1.78, "HISS": 1.76, "HSE06, relaxed": 1.79}, {"member": "In:Ga:Zn = 0:1:2, cooled at 30 K/ps", "note": "Over 6 of 7 sites, with a standard error of about 0.18.", "r²SCAN": 1.49, "HSE06": 1.6, "DD-PBE0": 1.62, "HISS": 1.68, "HSE06, relaxed": 1.6}], "agreement": {"margin": 0.4, "all methods": {"on_each_member's_sign": {"agree": 3, "disagree": 0}, "on_each_pair's_order": {"agree": 0, "disagree": 0, "too_close_to_tell": 3}}, "HSE06 against r²SCAN": {"on_each_member's_sign": {"agree": 3, "disagree": 0}, "on_each_pair's_order": {"agree": 0, "disagree": 0, "too_close_to_tell": 3}, "mean_difference": 0.05, "mean_absolute_difference_as_percent_of_the_mean_size": 3.0, "mean_absolute_difference_in_changes_between_members_as_percent_of_their_mean_size": null}, "DD-PBE0 against r²SCAN": {"on_each_member's_sign": {"agree": 3, "disagree": 0}, "on_each_pair's_order": {"agree": 0, "disagree": 0, "too_close_to_tell": 3}, "mean_difference": 0.0533, "mean_absolute_difference_as_percent_of_the_mean_size": 3.2, "mean_absolute_difference_in_changes_between_members_as_percent_of_their_mean_size": null}, "HISS against r²SCAN": {"on_each_member's_sign": {"agree": 3, "disagree": 0}, "on_each_pair's_order": {"agree": 0, "disagree": 0, "too_close_to_tell": 3}, "mean_difference": 0.0933, "mean_absolute_difference_as_percent_of_the_mean_size": 6.5, "mean_absolute_difference_in_changes_between_members_as_percent_of_their_mean_size": null}, "HSE06, relaxed against r²SCAN": {"on_each_member's_sign": {"agree": 3, "disagree": 0}, "on_each_pair's_order": {"agree": 0, "disagree": 0, "too_close_to_tell": 3}, "mean_difference": 0.05, "mean_absolute_difference_as_percent_of_the_mean_size": 3.0, "mean_absolute_difference_in_changes_between_members_as_percent_of_their_mean_size": null}}}, {"quantity": "the mean over sites of log10 of the rate per second of the lowest hop found at charge 0 (N₂ moves to another place), at 400 °C", "methods_and_checks": ["Plane-wave PAW DFT in our DFT code, in periodic amorphous cells of about 72 metal atoms that a learned potential quenched and r²SCAN relaxed. r²SCAN found the structures, and the hybrids are single points there. DD-PBE0 has 1/ε∞ of exact exchange, and HISS is a double range-separated hybrid. Each site is an O that was chosen beside its cell's widest void. \"HSE06, relaxed\" is no single point, but has each structure converged again in HSE06. At each charge DFT relaxed starting structures about the site. Where a first round of those gave a form of the wanted sort, with an even number of electrons, a learned potential proposed more. The lowest form of that sort was taken, which needn't be the lowest in the cell. Where hops were searched, it then settled, step by step, into any lower minimum that it reaches with its charge kept, either over less than 0.2 eV or, if that minimum is no hop away, by a way no higher than its lowest hop. The film wasn't annealed about it. Only whole, neutral N₂ was searched. The first starts lay within about 3.5 Å of the chosen O, and were followed wherever they relaxed to. No dispersion correction was added, which would lower a molecule's energy in the film. Its turning and rattling are treated as harmonic vibrations, which is crude in a wide void. A hop moves the defect by over 1.5 Å, or changes which anions are bonded to each other. It keeps its charge all the way, and in r²SCAN has a barrier back of at least 0.15 eV. Ways on which the charge leaves for a band weren't aimed at, and don't count. A hop may only cross the void that it's in, and leaving that can take several times as much, so the lowest doesn't show how mobile it is. It starts beside its cell's widest void, so the barriers to leaving that are probably higher than those between narrower places. A hop's barrier is r²SCAN's highest saddle over the start, with no zero-point energy or correction for images. Where it has several, those within 0.1 eV of that one were tested too, and some lower ones, as where its prefactor is large. Its rate adds the waiting time over any of them that lengthens the wait by a quarter or more in some method. An untested one may still be the slowest. A rate is along that one way, and counts no time in any minimum but the start. A hop's end may fall further. A single hop may be undone, so these aren't the activation energies of diffusion. A hop is a site's lowest of its sort in r²SCAN, even where the defect would sooner ionise. A site has no value where none of that sort was converged, and may have none where its search suggests a lower one, so those that have one needn't be typical. Nor has it one in a method in which the hop is shallow, with a filled level at its start or a counted saddle over the conduction edge or within 0.3 eV of it. Of a site's hops that end with the same sort of bonds among anions, only the lowest counts, and none does where a lower way was left unjoined. Rates are from harmonic transition-state theory with quantum modes and no thermal expansion, times Skodje and Truhlar's tunnelling factor for a parabolic barrier. A prefactor is one saddle's rate divided by exp(−barrier/kT), so it includes the zero-point energy, which the barrier leaves out. Every method's rate has r²SCAN's prefactor, in which any other mode within 15 cm⁻¹ of zero counts as 15. Two sites that lead to one form and hop count once. The methods share their sites, so they can agree on a difference that is only the sites' scatter. At 14 sites of seven such defects in two compositions, r²SCAN's search was repeated with about twice the starts and paths. Two, of F and Cl in an O's place, found lower starts and hadn't ended. Of the others' 14 lowest barriers, eight stayed within 0.05 eV, and six fell, by 3 to 23%, so a lower hop is often missed. Converged again in cells four times as large, in r²SCAN at the lower cutoff, 13 barriers moved by 0.06 eV (root mean square; 4% of their mean), and one of them by about 20%. Another, which moves 26 atoms, didn't converge there. At the same structures, 94 r²SCAN barriers, none of them O₂'s, differed in VASP by 0.05 eV (root mean square; 4% of their mean), and the oxide ion's by 9%. Against the RPA at the same structures, 131 barriers of F, Cl, N₂ and the oxide ion differed by 8% in r²SCAN, 4% in HSE06, 5% in DD-PBE0 and 14% in HISS (root mean squares, over their mean of 1.3 eV). These defects' prefactors weren't tested, and nor was the harmonic approximation. We know of no measured barrier or rate that is surely this defect's, so these values are unchecked."], "members": [{"member": "In:Ga:Zn = 1:0:2, cooled at 10 K/ps", "note": "Over 7 of 7 sites, with a standard error of about 2.11.", "r²SCAN": 0.7, "HSE06": 0.5, "DD-PBE0": 0.5, "HISS": -0.1, "HSE06, relaxed": 0.5}, {"member": "In:Ga:Zn = 1:1:4, cooled at 10 K/ps", "note": "Over 5 of 6 sites, with a standard error of about 2.05.", "r²SCAN": -1.1, "HSE06": -1.2, "DD-PBE0": -1.1, "HISS": -0.9, "HSE06, relaxed": -1.1}, {"member": "In:Ga:Zn = 0:1:2, cooled at 30 K/ps", "note": "Over 6 of 7 sites, with a standard error of about 1.62.", "r²SCAN": 0.7, "HSE06": -0.1, "DD-PBE0": -0.2, "HISS": -0.7, "HSE06, relaxed": -0.1}], "agreement": {"margin": 2.98, "all methods": {"on_each_member's_sign": {"agree": 0, "disagree": 0, "too_close_to_tell": 3}, "on_each_pair's_order": {"agree": 0, "disagree": 0, "too_close_to_tell": 3}}, "HSE06 against r²SCAN": {"on_each_member's_sign": {"agree": 0, "disagree": 0, "too_close_to_tell": 3}, "on_each_pair's_order": {"agree": 0, "disagree": 0, "too_close_to_tell": 3}, "mean_difference": -0.367, "mean_absolute_difference_as_percent_of_the_mean_size": null, "mean_absolute_difference_in_changes_between_members_as_percent_of_their_mean_size": null}, "DD-PBE0 against r²SCAN": {"on_each_member's_sign": {"agree": 0, "disagree": 0, "too_close_to_tell": 3}, "on_each_pair's_order": {"agree": 0, "disagree": 0, "too_close_to_tell": 3}, "mean_difference": -0.367, "mean_absolute_difference_as_percent_of_the_mean_size": null, "mean_absolute_difference_in_changes_between_members_as_percent_of_their_mean_size": null}, "HISS against r²SCAN": {"on_each_member's_sign": {"agree": 0, "disagree": 0, "too_close_to_tell": 3}, "on_each_pair's_order": {"agree": 0, "disagree": 0, "too_close_to_tell": 3}, "mean_difference": -0.667, "mean_absolute_difference_as_percent_of_the_mean_size": null, "mean_absolute_difference_in_changes_between_members_as_percent_of_their_mean_size": null}, "HSE06, relaxed against r²SCAN": {"on_each_member's_sign": {"agree": 0, "disagree": 0, "too_close_to_tell": 3}, "on_each_pair's_order": {"agree": 0, "disagree": 0, "too_close_to_tell": 3}, "mean_difference": -0.333, "mean_absolute_difference_as_percent_of_the_mean_size": null, "mean_absolute_difference_in_changes_between_members_as_percent_of_their_mean_size": null}}}, {"quantity": "the mean over sites of the formation energy at charge 0, in eV", "methods_and_checks": ["Plane-wave PAW DFT in our DFT code, in periodic amorphous cells of about 72 metal atoms that a learned potential quenched and r²SCAN relaxed. r²SCAN found the structures, and the hybrids are single points there. DD-PBE0 has 1/ε∞ of exact exchange, and HISS is a double range-separated hybrid. Each site is an O that was chosen beside its cell's widest void. \"HSE06, relaxed\" is no single point, but has each structure converged again in HSE06. At each charge DFT relaxed starting structures about the site. Where a first round of those gave a form of the wanted sort, with an even number of electrons, a learned potential proposed more. The lowest form of that sort was taken, which needn't be the lowest in the cell. Where hops were searched, it then settled, step by step, into any lower minimum that it reaches with its charge kept, either over less than 0.2 eV or, if that minimum is no hop away, by a way no higher than its lowest hop. The film wasn't annealed about it. Only whole, neutral N₂ was searched. The first starts lay within about 3.5 Å of the chosen O, and were followed wherever they relaxed to. No dispersion correction was added, which would lower a molecule's energy in the film. Its turning and rattling are treated as harmonic vibrations, which is crude in a wide void. A formation energy counts from the free molecule at rest. A site that has no such form, as one that traps nothing, has no value. Two sites that lead to one form count once. The methods share their sites, so they can agree on a difference that is only the sites' scatter. At 30 sites of ten such defects in three compositions, r²SCAN's search was repeated with up to twice the starts and other random shakes. Of their 55 forms, 51 kept their energy within 0.05 eV. The other four differed by 0.3 to 0.5 eV (20 to 35% of r²SCAN's mean gap), two each way, so a search can miss a lower form. In cells four times as large, relaxed again in r²SCAN at the lower cutoff and with no new search, 55 formation energies moved by 0.13 eV, and 39 levels by 0.12 (root mean squares; both about 9% of that gap). Those of charged added O, of two holes and of two trapped electrons moved by up to 0.5. At the same structures, 16 r²SCAN levels differed in VASP by 0.04 eV, and 47 formation energies by 0.08 (root mean squares; 3 and 6% of that gap). No energy or level of this defect in an amorphous film was compared with a measurement, so those and their trends with composition are unchecked."], "members": [{"member": "In:Ga:Zn = 1:0:2, cooled at 10 K/ps", "note": "Over 7 of 7 sites, with a standard error of about 0.19. Hops were searched at 6 sites, which lets a form settle lower.", "r²SCAN": 1.28, "HSE06": 1.7, "DD-PBE0": 1.68, "HISS": 1.53, "HSE06, relaxed": 1.7}, {"member": "In:Ga:Zn = 1:1:4, cooled at 10 K/ps", "note": "Over 6 of 6 sites, with a standard error of about 0.12. Hops were searched at 6 sites, which lets a form settle lower.", "r²SCAN": 0.75, "HSE06": 1.17, "DD-PBE0": 1.14, "HISS": 1.08, "HSE06, relaxed": 1.16}, {"member": "In:Ga:Zn = 0:1:2, cooled at 30 K/ps", "note": "Over 7 of 7 sites, with a standard error of about 0.11. Hops were searched at 7 sites, which lets a form settle lower.", "r²SCAN": 0.26, "HSE06": 0.59, "DD-PBE0": 0.55, "HISS": 0.48, "HSE06, relaxed": 0.59}], "agreement": {"margin": 0.26, "all methods": {"on_each_member's_sign": {"agree": 2, "disagree": 0, "too_close_to_tell": 1}, "on_each_pair's_order": {"agree": 3, "disagree": 0}}, "HSE06 against r²SCAN": {"on_each_member's_sign": {"agree": 2, "disagree": 0, "too_close_to_tell": 1}, "on_each_pair's_order": {"agree": 3, "disagree": 0}, "mean_difference": 0.39, "mean_absolute_difference_as_percent_of_the_mean_size": 51.1, "mean_absolute_difference_in_changes_between_members_as_percent_of_their_mean_size": 8.8}, "DD-PBE0 against r²SCAN": {"on_each_member's_sign": {"agree": 2, "disagree": 0, "too_close_to_tell": 1}, "on_each_pair's_order": {"agree": 3, "disagree": 0}, "mean_difference": 0.36, "mean_absolute_difference_as_percent_of_the_mean_size": 47.2, "mean_absolute_difference_in_changes_between_members_as_percent_of_their_mean_size": 10.8}, "HISS against r²SCAN": {"on_each_member's_sign": {"agree": 2, "disagree": 0, "too_close_to_tell": 1}, "on_each_pair's_order": {"agree": 3, "disagree": 0}, "mean_difference": 0.267, "mean_absolute_difference_as_percent_of_the_mean_size": 34.9, "mean_absolute_difference_in_changes_between_members_as_percent_of_their_mean_size": 10.8}, "HSE06, relaxed against r²SCAN": {"on_each_member's_sign": {"agree": 2, "disagree": 0, "too_close_to_tell": 1}, "on_each_pair's_order": {"agree": 3, "disagree": 0}, "mean_difference": 0.387, "mean_absolute_difference_as_percent_of_the_mean_size": 50.7, "mean_absolute_difference_in_changes_between_members_as_percent_of_their_mean_size": 8.8}}}]}